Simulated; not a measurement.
{"step": "CH3CH2CH3* → CH3CH2CH2* + H*", "face": "Mo(111)", "method": "r²SCAN+rVV10 single points in two plane-wave PAW programs, our DFT code and VASP 6.6.1 (at 600 eV, mostly on its GW or hard potentials, with real-space projectors and from a rough start in RPBE), on a saddle and the minima on its two sides, as rev-vdW-DF2 made them from a learned potential's path. They share the slab of 84 atoms, the k-mesh and the smearing. Both values are without spin, so that they can be compared. rev-vdW-DF2 found no moment at the saddle, though r²SCAN may have a lower, magnetic state. The minima needn't be the lowest states of the reactants and products, and a star marks what is adsorbed. This tests the programs, and says nothing of the functional's own error.", "bonded": {"before": "C to 1 Mo", "top": "C to 1 Mo (×2); H to 2 Mo; H to 1 Mo", "after": "C to 1 Mo (×2); H to 3 Mo; H to 1 Mo"}, "top_above_the_minimum_before_it_eV": {"our DFT code": 0.562, "VASP": 0.556, "difference": "0.006 eV, 1.1% of their mean size"}, "top_above_the_minimum_after_it_eV": {"our DFT code": 0.468, "VASP": 0.469, "difference": "0.001 eV, 0.2% of their mean size"}, "run_times": ["r²SCAN+rVV10 single point on a slab in our DFT code, with a search for lower electronic states, 3 runs (95 atoms): 238 to 374 s each on 16 vCPUs (AMD EPYC, Intel Xeon)."]}